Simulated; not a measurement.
{"formula": "CoV3S6", "space_group": "P6_322", "property": "altermagnetism and spin splitting", "method": {"name": "r²SCAN", "program": "dft", "known_error": "Its classing of a given order agreed with a second analysis for all 137 antiferromagnets in our tests, so it is as sure as the calculated order and structure."}, "notes": ["The remaining notes are on the crystal's structure and ground state.", "Without a U, r²SCAN can turn an insulating sulfide or selenide with moments into a metal, as r²SCAN did GaV₄S₈ in our tests, though most such metals had no gap in HSE06 either.", "r²SCAN can give a metal moments that are too large, or that the real one lacks, and can choose the wrong order."], "caution": "The crystal's structure or ground state is in some doubt; see the notes after the results.", "structure": {"cell": {"a": 5.555, "c": 11.733}, "sites": [["Co", "2c", "1/3", "2/3", 0.25], ["V", "2a", 0, 0, 0], ["V", "4f", "1/3", "2/3", 0.5023], ["S", "12i", -0.0015, 0.3324, 0.624]], "relaxed_in": "r²SCAN", "starting_structure": "a guess, made by putting other elements into another crystal's structure, and relaxing or resizing it with learned potentials"}, "values": {"is_altermagnet": false, "largest_spin_moment_within_a_sphere_μB": 2.01, "best_other_order_less_best_altermagnet_meV_per_magnetic_atom": -47}, "ground_state": {"method": "r²SCAN", "program": "dft", "energy_above_hull_meV_per_atom": 47, "magnetic_order": "antiferromagnetic"}, "notes_on_the_results": {"notes": ["In the calculated order, spins are opposed in 2/3 of the Co–Co pairs at 5.56 Å and in 2/3 at 6.69 Å. The real crystal's pattern can be another.", "It isn't an altermagnet, since a translation takes one spin's atoms to the other's, which makes the two spins' bands the same at every k-point. Of the orders that were searched, the best altermagnet lies 47 meV per Co higher. That compares the best order of each sort on the structure and k-points of the search's rougher runs, and so leaves out what each gains by relaxing.", "The remaining notes are on the crystal's structure and ground state.", "In its magnetic order, a distortion shifts atoms by up to 0.01 Å, which is averaged out in the structure that is given."]}}